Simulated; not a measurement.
{"formula": "CaPd3Si2", "space_group": "Imma", "property": "plasma frequency and Fermi velocity", "method": {"name": "r²SCAN", "program": "The DFT code and BoltzTraP2 26.3.1", "known_error": "In our tests on 28 metals, its plasma frequencies missed the measured ones by 13% in the median and were mostly too high, most of all in the magnets Fe and FeSn, at 1.7 and 2.6 times the measured."}, "notes": ["BoltzTraP2 interpolated the bands from 476 irreducible k-points. The sums over the Fermi surface are at 300 K, without spin–orbit coupling. The plasma frequency is Drude's, unscreened. All electrons are taken to have one mean free path λ, which isn't calculated. Correlations that make electrons heavier are left out."], "values": {"plasma_frequency_eV": 3.54, "rms_fermi_velocity_1e5_m_per_s": 4.79, "resistivity_times_mean_free_path_1e-16_ohm_m2": 20.1, "lowest_plasma_frequency_eV": 3.27, "highest_plasma_frequency_eV": 3.98, "resistivity_times_mean_free_path_along_best_axis_1e-16_ohm_m2": 16.5, "resistivity_times_mean_free_path_along_worst_axis_1e-16_ohm_m2": 23.3}, "structure": {"cell": {"a": 7.188, "b": 9.862, "c": 5.664}, "sites": [["Ca", "4e", 0, 0.25, 0.7123], ["Pd", "4c", 0.25, 0.25, 0.25], ["Pd", "8f", 0.2977, 0, 0], ["Si", "8h", 0, 0.0785, 0.1813]], "relaxed_in": "r²SCAN", "starting_structure": "a guess, made by putting other elements into another crystal's structure, and relaxing or resizing it with learned potentials"}, "ground_state": {"method": "r²SCAN", "program": "dft", "energy_above_hull_meV_per_atom": 0, "magnetic_order": "none"}, "notes_on_the_results": {"notes": ["The plasma frequency is 3.98 eV along c, 3.31 along a and 3.27 along b, with a root mean square of 3.54. On their own k-mesh, these sums have 0.35 states per eV and atom at the Fermi level.", "The resistivity times λ is 16.5 × 10⁻¹⁶ Ω m² along c, 21.8 along b and 23.3 along a, with a harmonic mean of 20.1.", "The remaining notes are on the crystal's structure and ground state.", "The crystal's relaxation began in space group Imm2 with 12 atoms in the primitive cell, and ended within 0.03 Å of the higher symmetry of space group Imma."]}, "run_times": {"this_property": ["r²SCAN single point with band energies, 5 runs (12 atoms, 240 k-points): from 15 s (bands at 72 k-points) to 47 s (bands at 320 k-points) on 16 vCPUs (AMD EPYC), summing to 2.8 min.", "BoltzTraP2, band interpolation and Boltzmann transport, 3 runs (12 atoms, 5 bands): from 4 s (72 irreducible k-points) to 5 s (476 irreducible k-points) on 4 vCPUs (AMD EPYC), summing to 13 s.", "Together these used 46 vCPU-minutes."]}}